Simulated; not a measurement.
{"series": "Wet etching by water, helped by NH₄⁺, with 3 further water molecules: Si–OSiH₃, with OSiH₃ or CH₃ on the centre", "what_changes": "the number of CH₃ groups on the centre", "about": "These values are gathered from the members' own records, and the series may have further members that aren't given here. A pair of members is compared in the methods that have both. The methods disagree on it if two put it in opposite orders, each by more than any stated margin, and it's otherwise too close to tell if one is within that margin. Signs are counted likewise. A percentage is null where the mean size is within the margin. Agreement between methods doesn't show that they're right.", "quantities": [{"quantity": "the free-energy barrier at 25 °C, in kJ/mol, as the largest rise from the separate reactants, their complex or an intermediate", "methods_and_checks": ["Each cluster is a free molecule, whose name gives the bond that breaks after a dash, or as atoms 1 and 2 of its SMILES, and one step's rate isn't a film's etch rate. The functionals' values are def2-TZVPD single points by PySCF 2.15.1, in SMD water unless another continuum is named, on B3LYP-D4's structures, which a learned potential proposed, and with B3LYP-D4's vibrations. Any CCSD(T) is Psi4 1.11's DLPNO, with MP2's correction to the basis limit and ωB97M-V's solvation. The separate reactants are the cluster alone, and the etchant with its waters, each at 1 mol/L but for water, which is pure. Every method's barrier is along the path whose top is the lowest found by ωB97M-V, though it may start from a minimum beside that path, and every method's highest free energy is on that same path, which needn't be the lowest by the other methods. These calculations missed their check against measurements. ωB97M-V's barriers are 13 kJ/mol (17%) off on average for molecules in water, and order 49 of 53 clearly different pairs rightly, but its differences are about as far off as the measured ones are large. Against films' etch rates it's 27 kJ/mol (30%) off for Si, Ge and their compounds, and 44 (54%) too low for metals' oxides. It orders only 24 of 35 clear pairs of films rightly, and wrongly makes nitride faster than silica in dilute HF, and Ge slower than Si in H₂O₂.", "Water's own path also runs in such a bath, so a barrier above water's doesn't mean that this etchant slows the step."], "members": [{"member": "Si(OSiH₃)₂(CH₃)–OSiH₃", "note": "Associative.", "ωB97M-V": 128.4, "PBE0-D3(BJ)": 118.4, "r²SCAN-D4": 106.7, "LC-ωPBE-D3(BJ)": 125.3, "ωB97M-V in C-PCM": 138.1}, {"member": "Si(CH₃)₃–OSiH₃", "note": "Direct.", "ωB97M-V": 128.5, "PBE0-D3(BJ)": 125.3, "r²SCAN-D4": 119.7, "LC-ωPBE-D3(BJ)": 131.7, "ωB97M-V in C-PCM": 132.1}], "agreement": {"margin": 4.0, "all methods": {"on_each_member's_sign": {"agree": 2, "disagree": 0}, "on_each_pair's_order": {"agree": 0, "disagree": 1}}, "PBE0-D3(BJ) against ωB97M-V": {"on_each_member's_sign": {"agree": 2, "disagree": 0}, "on_each_pair's_order": {"agree": 0, "disagree": 0, "too_close_to_tell": 1}, "mean_difference": -6.6, "mean_absolute_difference_as_percent_of_the_mean_size": 5.1, "mean_absolute_difference_in_changes_between_members_as_percent_of_their_mean_size": null}, "r²SCAN-D4 against ωB97M-V": {"on_each_member's_sign": {"agree": 2, "disagree": 0}, "on_each_pair's_order": {"agree": 0, "disagree": 0, "too_close_to_tell": 1}, "mean_difference": -15.2, "mean_absolute_difference_as_percent_of_the_mean_size": 11.9, "mean_absolute_difference_in_changes_between_members_as_percent_of_their_mean_size": null}, "LC-ωPBE-D3(BJ) against ωB97M-V": {"on_each_member's_sign": {"agree": 2, "disagree": 0}, "on_each_pair's_order": {"agree": 0, "disagree": 0, "too_close_to_tell": 1}, "mean_difference": 0.05, "mean_absolute_difference_as_percent_of_the_mean_size": 2.5, "mean_absolute_difference_in_changes_between_members_as_percent_of_their_mean_size": null}, "ωB97M-V in C-PCM against ωB97M-V": {"on_each_member's_sign": {"agree": 2, "disagree": 0}, "on_each_pair's_order": {"agree": 0, "disagree": 0, "too_close_to_tell": 1}, "mean_difference": 6.65, "mean_absolute_difference_as_percent_of_the_mean_size": 5.2, "mean_absolute_difference_in_changes_between_members_as_percent_of_their_mean_size": null}}}, {"quantity": "the path's highest free energy above the separate reactants at 25 °C, in kJ/mol", "methods_and_checks": ["Each cluster is a free molecule, whose name gives the bond that breaks after a dash, or as atoms 1 and 2 of its SMILES, and one step's rate isn't a film's etch rate. The functionals' values are def2-TZVPD single points by PySCF 2.15.1, in SMD water unless another continuum is named, on B3LYP-D4's structures, which a learned potential proposed, and with B3LYP-D4's vibrations. Any CCSD(T) is Psi4 1.11's DLPNO, with MP2's correction to the basis limit and ωB97M-V's solvation. The separate reactants are the cluster alone, and the etchant with its waters, each at 1 mol/L but for water, which is pure. Every method's barrier is along the path whose top is the lowest found by ωB97M-V, though it may start from a minimum beside that path, and every method's highest free energy is on that same path, which needn't be the lowest by the other methods. These calculations missed their check against measurements. ωB97M-V's barriers are 13 kJ/mol (17%) off on average for molecules in water, and order 49 of 53 clearly different pairs rightly, but its differences are about as far off as the measured ones are large. Against films' etch rates it's 27 kJ/mol (30%) off for Si, Ge and their compounds, and 44 (54%) too low for metals' oxides. It orders only 24 of 35 clear pairs of films rightly, and wrongly makes nitride faster than silica in dilute HF, and Ge slower than Si in H₂O₂.", "Water's own path also runs in such a bath, so a barrier above water's doesn't mean that this etchant slows the step."], "members": [{"member": "Si(OSiH₃)₂(CH₃)–OSiH₃", "ωB97M-V": 128.4, "PBE0-D3(BJ)": 118.4, "r²SCAN-D4": 106.7, "LC-ωPBE-D3(BJ)": 125.3, "ωB97M-V in C-PCM": 138.1}, {"member": "Si(CH₃)₃–OSiH₃", "ωB97M-V": 128.5, "PBE0-D3(BJ)": 125.3, "r²SCAN-D4": 119.7, "LC-ωPBE-D3(BJ)": 131.7, "ωB97M-V in C-PCM": 132.1}], "agreement": {"margin": 4.0, "all methods": {"on_each_member's_sign": {"agree": 2, "disagree": 0}, "on_each_pair's_order": {"agree": 0, "disagree": 1}}, "PBE0-D3(BJ) against ωB97M-V": {"on_each_member's_sign": {"agree": 2, "disagree": 0}, "on_each_pair's_order": {"agree": 0, "disagree": 0, "too_close_to_tell": 1}, "mean_difference": -6.6, "mean_absolute_difference_as_percent_of_the_mean_size": 5.1, "mean_absolute_difference_in_changes_between_members_as_percent_of_their_mean_size": null}, "r²SCAN-D4 against ωB97M-V": {"on_each_member's_sign": {"agree": 2, "disagree": 0}, "on_each_pair's_order": {"agree": 0, "disagree": 0, "too_close_to_tell": 1}, "mean_difference": -15.2, "mean_absolute_difference_as_percent_of_the_mean_size": 11.9, "mean_absolute_difference_in_changes_between_members_as_percent_of_their_mean_size": null}, "LC-ωPBE-D3(BJ) against ωB97M-V": {"on_each_member's_sign": {"agree": 2, "disagree": 0}, "on_each_pair's_order": {"agree": 0, "disagree": 0, "too_close_to_tell": 1}, "mean_difference": 0.05, "mean_absolute_difference_as_percent_of_the_mean_size": 2.5, "mean_absolute_difference_in_changes_between_members_as_percent_of_their_mean_size": null}, "ωB97M-V in C-PCM against ωB97M-V": {"on_each_member's_sign": {"agree": 2, "disagree": 0}, "on_each_pair's_order": {"agree": 0, "disagree": 0, "too_close_to_tell": 1}, "mean_difference": 6.65, "mean_absolute_difference_as_percent_of_the_mean_size": 5.2, "mean_absolute_difference_in_changes_between_members_as_percent_of_their_mean_size": null}}}]}